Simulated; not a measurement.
{"reaction": "Ni(EtCp)2 + HCl → Ni(EtCp)Cl + EtCpH", "what": "Protolysis in the gas: the Cl of HCl takes the place of EtCp on Ni, and that leaves with its H.", "abbreviations": {"EtCpH": "1-ethylcyclopentadiene, C7H10", "EtCp": "ethylcyclopentadienyl, C7H9"}, "about": "One reaction of two uncharged molecules in the gas. The first is a precursor for atomic layer or chemical vapour deposition, a fragment of one or the product of its earlier exchanges, and the other a co-reactant, etchant, by-product or radical that it may meet. Such reactions run where doses overlap, and are only analogues of those on a surface. The reaction was listed by rule, so the same pair may react faster in another way, and its molecules may never have been made. Each is taken as a monomer, though some, such as BH3 and many of Al's, dimerise. Formulas show which atoms are joined, and no multiple bonds.", "method": {"program": "PySCF 2.15.1, in Gaussian basis sets with density fitting. Elements beyond Kr have scalar-relativistic core potentials, and lighter ones no relativity.", "search": "The learned potential OrbMol-v2 searched each molecule's shapes, conformers and spins. It sought the path from random guesses with the bonds half made, and by drawing the free molecules together, and followed each saddle down on both sides. Isomers of one complex are taken to interconvert freely.", "structures": "The lowest few forms of each molecule and the lowest path's saddles were relaxed in ωB97X-D3(BJ), in def2-TZVP with def2-SVP on C and H. So were that path's intermediates, and the reactants' complex and the deepest one where the potential binds them by over 34 kJ/mol, in one whole spin. That functional also gave the harmonic vibrations (by finite differences), the dipoles, the Mayer bond orders and the Hirshfeld charges, whose free atoms are spherical, spin-restricted Hartree–Fock ones.", "energies": "Single points on those structures in def2-TZVPD, with no counterpoise correction. ωB97M-V is the main method, and each molecule has the spin that is lowest in it. Open shells are unrestricted, and so is a singlet saddle, pair's complex or molecule with a partly filled d shell, where ωB97X-D3(BJ) finds that lower. Those states were tested for stability only in that functional, from which the others start. The d⁰ molecules of Cr, Ru and Os were tested too, unless a doubt says otherwise, but are taken as open shells only where all four functionals prefer that by 8 kJ/mol or more, since exact exchange favours it. Other singlet molecules are restricted and untested. r²SCAN has no exact exchange, and usually puts barriers too low. Spin–orbit coupling is left out, but for the levels of free O, OH and halogen atoms, which are from separate first-order PBE0 runs in our DFT code.", "thermal_terms": "Ideal gases at 1 bar, of rigid rotors with unscaled harmonic vibrations, each in one conformer. The entropy of modes under about 100 cm⁻¹ is damped by Grimme's formula. All the methods share these terms."}, "known_errors": ["Against measurements on small molecules, ωB97M-V missed three of our five marks. Its reaction enthalpies are off by 7 kJ/mol on average (8%) in 27 cases with no transition metal, which passed, and by 20 (24%) in 14 with one, which missed. Its 16 rates of abstraction are off threefold on average, which passed. Its 12 other rates are off twentyfold, and their changes between like cases by 106%, which missed. The worst are its only two of transition metals: Ti(NMe2)4 with NH3 is ten million times too slow, for no known reason, and Fe(CO)4 with H2, which changes spin, 20,000 times too fast. Its 20 activation energies are off by 7 kJ/mol (42%), which missed. In that order CCSD(T), which lacks that Ti case, is off by 6%, 16%, elevenfold, eightfold and 21%. Four more cases have no calculated rate. Nearly all the rates are of silanes and germanes, and none is of Mo, W, Ru, Rh or Ir, nor of an exchange between centres, a silylation, an addition to an oxo or a transfer of O.", "In 47 random cases with a rate, most of them small, a separate search from other random starts gave one over ten times higher in 1 (2%), by 300,000 times, and over ten times lower in 2.", "DFT refines only the potential's lowest saddle for a stage, unless that fails. "], "molecules": {"Ni(EtCp)2": {"spin": "triplet", "other_spins_over_it_kJ_mol": {"singlet, as one determinant that mixes spins (⟨S²⟩ is 1.01 in ωB97M-V), so the pure spin's gap can be twice this": {"ωB97M-V": 42.8, "PW6B95-D3(BJ)": 38.4, "PBE0-D3(BJ)": 39.2, "r²SCAN-D4": 33.1}}, "reacting_bonds": ["Ni–C 2.18 Å, order 0.38; summed over that group's 5 donor atoms, 1.85"], "charges_e": ["Ni +0.22"], "dipole_D": 0.49, "symmetry_number": 1}, "HCl": {"spin": "singlet", "reacting_bonds": ["H–Cl 1.28 Å, order 0.99"], "dipole_D": 1.26, "symmetry_number": 1}, "Ni(EtCp)Cl": {"spin": "triplet", "reacting_bonds": ["Ni–Cl 2.11 Å, order 0.99"], "charges_e": ["Ni +0.25"], "dipole_D": 4.1, "symmetry_number": 1}, "EtCpH": {"spin": "singlet", "reacting_bonds": ["H–C 1.11 Å, order 0.92"], "dipole_D": 0.76, "symmetry_number": 1}}, "reaction_enthalpy_at_298_K_kJ_mol": {"ωB97M-V": 6.3, "PW6B95-D3(BJ)": 8.8, "PBE0-D3(BJ)": 1.9, "r²SCAN-D4": 9.8, "range": "7.9 kJ/mol, of values near zero", "signs": "too near zero to tell"}, "of_which_zero_point_kJ_mol": 10.3, "reaction_entropy_at_298_K_J_mol_K": 53.0, "ωB97M-V_reaction_free_energy_at_1_bar_kJ_mol": {"100 °C": -13.6, "200 °C": -18.7, "300 °C": -23.6, "400 °C": -28.3}, "paths": [{"whole_spin": "triplet", "tries": 200, "path": "The lowest found, which DFT didn't confirm whole, so it has no rate. A lower one may exist.", "stages": [{"no_saddle_in_DFT": "The potential has one between the reactants' complex and the products' complex. DFT converged no saddle from it.", "electronic_energy_of_the_potentials_saddle_over_the_free_reactants_kJ_mol": {"ωB97M-V": 48.2, "PW6B95-D3(BJ)": 42.5, "PBE0-D3(BJ)": 28.5, "r²SCAN-D4": 27.5, "range": "20.7 kJ/mol, 56% of their mean size", "signs": "agree"}}], "lowest_complexes_found": [{"what": "the products' complex", "enthalpy_over_the_free_reactants_at_298_K_kJ_mol": {"ωB97M-V": -37.4, "PW6B95-D3(BJ)": -29.0, "PBE0-D3(BJ)": -38.3, "r²SCAN-D4": -34.3, "range": "9.3 kJ/mol, 27% of their mean size", "signs": "agree"}, "entropy_at_298_K_J_mol_K": -129.7, "parting": ["Ni–C 2.45 Å, order 0.24; summed over that group's 5 donor atoms, 0.44", "H–Cl 4.96 Å, order 0.00"], "forming": ["Ni–Cl 2.19 Å, order 0.85", "H–C 1.10 Å, order 0.91"], "charge_on_the_first_reactants_atoms_e": 0.3, "spin_on_them": 1.9}]}], "doubts": ["Some of these results are doubtful; see the notes after them."], "notes_on_the_results": {"doubts": ["On the potential the triplet saddle's descent towards the reactants stops in a strained form, about 63 kJ/mol over them. The way between the two wasn't sought, so the barrier may be higher."]}, "run_times": ["search over shapes, conformers and spins, with the learned potential OrbMol-v2 (33 atoms): 515 s on 16 vCPUs (AMD EPYC).", "ωB97X-D3(BJ) relaxations and vibrations, and single points in four functionals, in PySCF (33 atoms): 8,956 s on 16 vCPUs (Intel Xeon).", "search over shapes, conformers and spins, with the learned potential OrbMol-v2, 3 runs (2 to 18 atoms): 10 to 89 s each on 4 vCPUs (AMD EPYC).", "ωB97X-D3(BJ) relaxations and vibrations, and single points in four functionals, in PySCF, 2 runs (2 to 17 atoms): 8 to 633 s each on 4 vCPUs (AMD EPYC).", "ωB97X-D3(BJ) relaxations and vibrations, and single points in four functionals, in PySCF (18 atoms): 3,202 s on 8 vCPUs (AMD EPYC).", "search for a reaction's path, with the learned potential OrbMol-v2, 2 runs (35 atoms): 1,686 to 2,962 s each on 16 vCPUs (AMD EPYC).", "ωB97X-D3(BJ) saddle search and vibrations, and single points in four functionals, in PySCF (35 atoms): 53,625 s on 16 vCPUs (AMD EPYC).", "ωB97X-D3(BJ) relaxation of a complex, its vibrations, and single points in four functionals, in PySCF (35 atoms): 14,339 s on 16 vCPUs (AMD EPYC)."]}